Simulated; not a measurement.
{"subject": "Segregation of In to the Σ3 (112)[1-10] symmetric tilt boundary of Mo (bcc)", "series": ["Guests at the Σ3 (112)[1-10] symmetric tilt boundary of Mo (bcc), in which the guest changes", "In at the grain boundaries of Mo (bcc), in which the boundary changes", "In at the Σ3 (112)[1-10] symmetric tilt boundary of bcc metals, in which the host changes"], "method": "Plane-wave PAW r²SCAN, at a cutoff of 450 eV, with no spin–orbit coupling, zero-point energy or entropy. The periodic cell has 120 sites and one guest for every 0.73 nm² of the boundary, 8.9 Å from its images. Its size is fixed, and its second boundary, whose atoms are held, is 12.9 Å away. The learned potential PET-MAD proposed forms at the boundary from 18 starts. r²SCAN relaxed 3 of those forms, mostly the likeliest to be lowest. The perfect crystal, in a cell of 128 sites, was searched likewise. The starts had the guest both on sites and in holes, and an atom that it replaces goes to the perfect crystal. A guest beside a vacancy wasn't tried, and a large one may lie lower there. Relaxations ran to 0.015 eV/Å, looser than the program's default, on 6 k-points with a Gaussian smearing of 0.25 eV. Each energy is a single point on 30 k-points, at a smearing of 0.15 eV, with a search for lower electronic states, extrapolated to no smearing. In those the program solves a few k-points and interpolates to the rest, which isn't its default, and the search's trials take a coarser mesh. The other cells' meshes are about as dense. The other methods are such single points on r²SCAN's lowest structures, scaled to their own volume of Mo: PBEsol (300 eV, lengths × 0.9932) and RPBE (300 eV, lengths × 1.008). Neighbours are an element's atoms up to 1.25 times as far as its nearest. A segregation energy is a form's energy less that of the guest's lowest form in the perfect crystal, so a negative one means that the boundary binds it. Whether the guest would dissolve or precipitate isn't tested.", "known_errors": "In our tests on 14 cases in metals, twice the area moved the lowest segregation energy by 0.04 eV on average (6% of the mean size, and at most 0.20 eV), and the change in the work of separation by 0.05 eV on average (5% of the mean size, and at most 0.39 eV). Harder searches on other potentials found a form over 0.05 eV lower, in the bulk or at the boundary, in none of 40 random cases, and on the faces in 1 of 40.", "lab_check": "This sort missed its lab check, of segregation energies in metals. Differences between guests' enthalpies in one metal were off by 0.43 eV, or 139% of their measured size. The median of three of our higher-energy boundaries stood for a polycrystal. Ours is the lowest site's energy at 0 K, while a measurement is made hot, and averages over many sites.", "clean_boundary": {"method": "r²SCAN", "crystal": "bcc", "sigma": 3, "disorientation_deg": 60.0, "energy_J_m2": 0.627, "excess_volume_A": 0.07, "work_of_separation_J_m2": 5.64, "roomiest_hole_radius_A": 1.95, "roomiest_hole_radius_in_the_bulk_A": 1.76, "repeat_in_coincidence_cells": 1, "found_by": "A search of 3,682 trials on interatomic potentials, ranked by the learned PET-MAD, varied the grains' slide, the boundary's number of atoms and its repeat, at the crystal's composition. r²SCAN relaxed the lowest candidates, and this is the lowest of those that ended soundly, or the simplest that ties with it."}, "in_the_perfect_crystal": [{"form": "in place of Mo", "r²SCAN": {"site_without_the_guest": {"neighbours": "14 Mo at a mean 2.91 Å", "Voronoi_volume_A3": 15.6}, "guest_to_neighbours_A": {"Mo": [2.8, 2.8, 2.81, 2.81, 2.81, 2.81, 2.81, 2.81, 3.13, 3.13, 3.13, 3.13, 3.13, 3.13]}, "guest_Voronoi_volume_A3": 16.5, "largest_move_of_the_host_A": 0.08, "guest_Bader_charge_e": -0.07}}], "at_the_boundary": [{"form": "in place of Mo, on the plane (the roomiest site)", "such_places_per_nm2": 8.22, "r²SCAN": {"site_without_the_guest": {"neighbours": "14 Mo at a mean 2.94 Å", "Voronoi_volume_A3": 16.2}, "guest_to_neighbours_A": {"Mo": [2.8, 2.81, 2.81, 2.84, 2.85, 2.85, 2.85, 2.86, 3.12, 3.12, 3.12, 3.12, 3.23, 3.23]}, "guest_Voronoi_volume_A3": 17.1, "largest_move_of_the_host_A": 0.15, "guest_Bader_charge_e": -0.09, "segregation_energy_eV": -0.23}}, {"form": "in place of Mo, 1.4 Å from the plane", "such_places_per_nm2": 16.45, "r²SCAN": {"site_without_the_guest": {"neighbours": "13 Mo at a mean 2.89 Å", "Voronoi_volume_A3": 15.9}, "guest_to_neighbours_A": {"Mo": [2.74, 2.78, 2.78, 2.81, 2.81, 2.84, 2.86, 2.86, 3.1, 3.11, 3.11, 3.14, 3.14]}, "guest_Voronoi_volume_A3": 16.8, "largest_move_of_the_host_A": 0.14, "guest_Bader_charge_e": -0.1, "segregation_energy_eV": -0.22}}, {"form": "in place of Mo, 2.6 Å from the plane (the tightest site)", "such_places_per_nm2": 16.45, "r²SCAN": {"site_without_the_guest": {"neighbours": "14 Mo at a mean 2.91 Å", "Voronoi_volume_A3": 15.6}, "guest_to_neighbours_A": {"Mo": [2.79, 2.79, 2.8, 2.81, 2.82, 2.82, 2.82, 2.82, 3.11, 3.11, 3.13, 3.13, 3.15, 3.17]}, "guest_Voronoi_volume_A3": 16.6, "largest_move_of_the_host_A": 0.11, "guest_Bader_charge_e": -0.08, "segregation_energy_eV": 0.02}}], "lowest_form": {"segregation_energy_eV": {"r²SCAN": -0.23, "PBEsol": -0.2, "RPBE": -0.21}, "agreement": "The methods agree on the sign. In r²SCAN, PBEsol and RPBE the boundary binds the guest. They span 0.03 eV, or 13% of the largest."}, "cohesion": {"method": "The cell is parted at the weakest cut that was found for the clean boundary (others may be as weak) by 13 Å of vacuum, with a dipole correction, and relaxed. The change in the work of separation is the guest's energy on the faces less that in its lowest form at the boundary (Rice and Wang's measure), so a positive one strengthens it and a negative one embrittles it. This is ideal brittle parting, with no plasticity, and it matters only as far as the guest gathers there. r²SCAN relaxed 2 of the potential's forms on the faces.", "lab_check": "This sort passed its lab check, of the sign of a guest's effect on cohesion in metals. Most of those measurements are loose, and the size of the change is unchecked.", "with_the_guest_in_its_lowest_form_on_or_just_under_either_face": {"form": "in place of Mo, 0.4 Å beyond the outermost plane of a face", "r²SCAN": {"site_without_the_guest": {"neighbours": "8 Mo at a mean 2.80 Å"}, "guest_off_that_site_A": 0.44, "guest_to_neighbours_A": {"Mo": [2.86, 2.89, 2.93, 2.93, 2.96, 3.16, 3.16, 3.38]}, "largest_move_of_the_host_A": 0.14, "guest_Bader_charge_e": -0.14, "change_in_work_function_eV": 0.07, "segregation_energy_eV": -2.29}, "change_in_work_of_separation_eV_per_guest": {"r²SCAN": -2.06, "PBEsol": -2.08, "RPBE": -2.04}, "at_this_coverage": {"r²SCAN": {"J_m2": -0.45, "percent_of_the_clean_work": -8.0}}, "agreement": "The methods agree on the sign. In r²SCAN, PBEsol and RPBE it lowers the work of separation of the boundary. They span 0.04 eV, or 2% of the largest."}, "with_the_guest_left_where_that_cut_finds_it": "the same form"}, "structure": {"about": "The lowest form at the boundary, relaxed in r²SCAN, in Å, from the guest outwards. The boundary is normal to z.", "cell": [[8.912, 0.0, 0.0], [4.456, 8.186, 0.0], [0.0, 0.0, 25.87]], "atoms": "In 0.00 0.00 0.00; Mo 0.00 -2.80 0.00; Mo 0.00 -0.83 -2.68; Mo 0.00 -0.84 2.68; Mo -2.27 1.02 1.38; Mo 2.27 1.02 1.39; Mo -2.27 1.03 -1.38; Mo 2.27 1.03 -1.39; Mo 0.00 2.86 0.00; Mo 2.21 -1.72 -1.35; Mo -2.21 -1.72 -1.35; Mo 2.21 -1.74 1.35; Mo -2.21 -1.74 1.35; Mo 0.00 1.89 2.62; Mo 0.00 1.89 -2.62; Mo 0.00 -3.57 -2.62; Mo 0.00 -3.58 2.62; Mo 4.46 0.07 0.00; Mo -2.23 0.10 -3.92; Mo -2.23 0.09 3.92; Mo 2.24 0.09 3.92; Mo 2.24 0.10 -3.92; Mo 2.22 3.72 1.37; Mo -2.22 3.72 1.37; Mo -2.22 3.74 -1.37; Mo 2.22 3.74 -1.37; Mo -4.46 -2.63 0.00; Mo -2.23 -2.63 -3.90; Mo 2.24 -2.63 -3.90; Mo -2.23 -2.64 3.90; Mo 2.24 -2.64 3.90; Mo -4.45 -0.83 -2.62; Mo -4.45 -0.84 2.62; Mo 4.45 2.79 0.00; Mo 0.01 1.00 5.19; Mo 0.01 1.01 -5.19; Mo -2.22 2.83 3.92; Mo 2.22 2.83 3.92; Mo -2.22 2.83 -3.92; Mo 2.22 2.83 -3.92; Mo 0.01 -1.73 -5.20; Mo 0.01 -1.73 5.20; Mo 4.46 1.90 2.62; Mo 4.46 1.91 -2.62; Mo -4.45 -3.54 -2.62; Mo -4.45 -3.55 2.62; Mo 0.01 3.72 5.17; Mo 0.01 3.73 -5.18; Mo -2.22 -0.82 6.47; Mo -2.22 -0.82 -6.47; Mo 2.23 -0.82 -6.47; Mo 2.23 -0.82 6.47; Mo 4.46 1.00 5.18; Mo 4.46 1.00 -5.18; Mo -4.45 -1.73 -5.19; Mo -4.45 -1.73 5.19; Mo -2.22 1.91 6.48; Mo -2.22 1.91 -6.48; Mo 2.23 1.91 6.48; Mo 2.23 1.91 -6.48; Mo -2.22 -3.54 -6.48; Mo -2.22 -3.55 6.48; Mo 2.23 -3.54 -6.48; Mo 2.23 -3.55 6.48; Mo 0.01 0.08 7.76; Mo 0.01 0.09 -7.76; Mo 4.46 3.72 5.18; Mo 4.46 3.73 -5.18; Mo 0.01 -2.64 -7.77; Mo 0.01 -2.65 7.77; Mo 0.01 2.82 7.76; Mo 0.01 2.82 -7.76; Mo 4.46 0.09 -7.76; Mo 4.46 0.09 7.76; Mo -4.45 -2.64 -7.76; Mo -4.45 -2.64 7.76; Mo -2.22 0.99 9.04; Mo -2.22 0.99 -9.04; Mo 2.24 0.99 9.04; Mo 2.24 0.99 -9.04; Mo 4.46 2.81 7.76; Mo 4.46 2.82 -7.76; Mo -2.22 -1.74 9.04; Mo -2.22 -1.73 -9.05; Mo 2.24 -1.74 9.04; Mo 2.24 -1.73 -9.04; Mo -2.22 3.72 9.04; Mo -2.22 3.72 -9.04; Mo 2.24 3.72 9.04; Mo 2.24 3.72 -9.04; Mo 0.01 -0.81 10.33; Mo 0.01 -0.81 -10.33; Mo 0.01 1.92 10.33; Mo 0.01 1.92 -10.33; Mo 0.01 -3.54 10.32; Mo 0.01 -3.54 -10.33; Mo -4.44 -0.81 10.33; Mo -4.44 -0.81 -10.33; Mo 4.47 1.92 10.33; Mo 4.47 1.92 -10.33; Mo -4.44 -3.54 10.33; Mo -2.21 0.09 11.58; Mo -4.44 -3.54 -10.33; Mo -2.21 0.09 -11.58; Mo 2.24 0.09 11.58; Mo 2.24 0.09 -11.58; Mo -2.21 -2.64 11.58; Mo -2.21 -2.64 -11.58; Mo 2.24 -2.64 11.58; Mo 2.24 -2.64 -11.58; Mo -2.21 2.82 11.58; Mo -2.21 2.82 -11.58; Mo 2.24 2.82 11.58; Mo 2.24 2.82 -11.58; Mo 0.02 1.02 12.93; Mo 0.02 -1.71 12.93; Mo 0.02 3.74 12.93; Mo 4.47 1.02 12.93; Mo -4.44 -1.71 12.93; Mo 4.47 3.74 12.93"}, "run_times": ["relaxations with the learned potential PET-MAD, which propose the guest's sites, 3 runs (120 to 128 atoms): 96 to 139 s each on 16 vCPUs (AMD EPYC).", "r²SCAN relaxation, 9 runs (120 to 129 atoms): 177 to 391 s each on 8 vCPUs (AMD EPYC).", "r²SCAN single point, with a search for lower electronic states, in the DFT code, 5 runs (120 to 128 atoms): 340 to 619 s each on 16 vCPUs (AMD EPYC).", "r²SCAN single point, with a search for lower electronic states, in the DFT code, 2 runs (120 to 128 atoms): 39 to 69 s each on one H200.", "PBEsol stresses of the perfect crystal, for its lattice, in the DFT code (1 atoms): 5 s on 16 vCPUs (AMD EPYC).", "PBEsol single point, with a search for lower electronic states, in the DFT code, 3 runs (120 to 128 atoms): 144 to 208 s each on 16 vCPUs (AMD EPYC).", "RPBE stresses of the perfect crystal, for its lattice, in the DFT code (1 atoms): 4 s on 16 vCPUs (AMD EPYC).", "RPBE single point, with a search for lower electronic states, in the DFT code, 3 runs (120 to 128 atoms): 100 to 302 s each on 16 vCPUs (AMD EPYC).", "PBEsol single point, with a search for lower electronic states, in the DFT code, 2 runs (120 atoms): 20 to 33 s each on one H200.", "RPBE single point, with a search for lower electronic states, in the DFT code, 2 runs (120 atoms): 25 to 29 s each on one H200.", "r²SCAN relaxation, in which at least one calculation stopped for want of memory, 4 runs: 344 to 758 s each on 8 vCPUs (AMD EPYC, Intel Xeon).", "r²SCAN relaxation (120 atoms): 177 s on 16 vCPUs (AMD EPYC).", "r²SCAN relaxation, 3 runs (120 to 121 atoms): 20 to 23 s each on one H100.", "r²SCAN single point, with a search for lower electronic states, in the DFT code, 2 runs (120 to 121 atoms): 75 to 85 s each on one H100.", "PBEsol single point, with a search for lower electronic states, in the DFT code (120 atoms): 30 s on one H100.", "RPBE single point, with a search for lower electronic states, in the DFT code (120 atoms): 27 s on one H100."]}